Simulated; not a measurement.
{"series": "Thermal ALD on Cu(111) from [CuCl]3", "what_changes": "the co-reactant", "about": "These values are gathered from the members' own records, and the series may have further members that aren't given here. A pair of members is compared in the methods that have both. The methods disagree on it if two put it in opposite orders, each by more than any stated margin, and it's otherwise too close to tell if one is within that margin. Signs are counted likewise. A percentage is null where the mean size is within the margin. Agreement between methods doesn't show that they're right.", "quantities": [{"quantity": "the lowest temperature at which the film grows, limited or not, in K", "methods_and_checks": ["Our own mean-field simulations of thermal ALD on one face of the film, every 25 °C from 50 to 650 °C, with rate constants from plane-wave DFT: rev-vdW-DF2's structures and vibrations, and each functional's single points. Doses are 10 Pa of the precursor for 2 s and 100 Pa of each co-reactant for 10 s. optB88-vdW is close kin to rev-vdW-DF2, and RPBE has no dispersion, which can give a molecule a false barrier to landing. The model has only the film's own surface and buries free carbon only where a quantity says so, so it can miss the decomposition that ends a real window. It assumes that by-products never return, so that an uphill cycle can run, that a dose of Si or B limits itself, and that just one layer of a compound film can react in a cycle, and mixes freely. It also assumes that H and a co-reactant's own species don't crowd the precursor's, though in DFT's layers they do. Many windows rest on that, so a note gives rev-vdW-DF2's value with shared crowding where it differs. Each cycle has its own list of steps, whose choice can change a carbon-bearing precursor's growth hundreds of times, and decide whether there is any. A full layer can jam, since a step's products need their whole size in it, which can give a false lack of growth. Growth counts as the film's where it's near its composition, the precursor doesn't go on depositing with its residues, and no one foreign solid stays favoured, with over one atom a nm² of its foreign elements on the face, through all the doses (in unlimited growth, the precursor's) of the last cycle, or of most of the last ones where they swing. One usually is after some dose, so a real film may be impure. Growth doesn't count as self-limited where a longer dose of the precursor, or of a co-reactant with Al or Zn, was found to raise the deposit steeply, to several layers. All four functionals put every checked deposition from a halide, a carbonyl or RuO4 too far uphill, by about half of its enthalpy's mean size, so a lack of growth, or etching, may be false even where they agree. This model missed our pass mark against published processes (70% of each outcome right, and temperatures within 50 K, better than guessing their median and 75% in order). So did an earlier version, whose cases guided its changes. It ran at its own doses, on flat faces, and is fitted to no case, but wasn't built blind to any. Growth counted, self-limited or not, at any temperature that the paper tried, unless one foreign solid stayed favoured. The figures are rev-vdW-DF2's. Its new cases are too few for a pass. Of 6 processes that grew the metal, it grew it in 3, but all of those are just old cases with one more dose. In 6 that grew an oxide or a nitride, it grew no metal, but nothing else either. For 7 precursors, its temperatures of decomposition were a mean 219 K from the published ones (42% of the absolute temperature; +162 K with its sign), or 120 K (23%; +40 K) if their carbon can become graphite, against 85 K for guessing their median. Many of the published ones are only upper bounds, and one is disputed. On the old cases, which are no test of the changes, it grew the metal in 19 of the 24 that did (RPBE in 4, and rev-vdW-DF2 in 2 if every adsorbate crowds every other), and wrongly in 3 of the 11 that didn't. It was off by 78 K (16%; +58 K) in 18 lowest reported temperatures of growth, against 47 K for guessing, and by 267 K (50%; +255 K) in 8 of decomposition, or 126 K (24%; +37 K) with graphite, against 86 K. Temperatures outside 50 to 650 °C count as those ends, and without graphite 9 of the 15 precursors didn't decompose below 650 °C. Most of the processes that grew the metal burn the ligands of Ru, Rh or Ir, and none confirms the model's growth from a chloride, or of a silicide or an aluminide. The model also missed our pass mark on published processes for Co, Cu, Ni, Pt, W and four nitrides, with no silicide or aluminide among them. They were listed beforehand, but the model was then changed after runs on closely related cycles, and a few weren't calculated. In rev-vdW-DF2 it grew the metal in 13 of 15 that did (7 if every adsorbate crowds every other, and 4 in RPBE), though two of those were only a Cu precursor's own decomposition. The count stayed at 13 until more of nitrogen's steps were added, which made it 14, but that came after these results had been seen, so the gain is no test. It grew the metal in just 2 of 12 more that had been set aside as poorer tests. It grew a conducting nitride in 2 of 10 that did, and only from 450 °C. Of 28 that gave an oxide, another nitride or nothing, it wrongly grew the conductor in 11 (4 with that crowding), and nothing in 14. With O₂ or O₃ as the only co-reactant, all 12 processes of Co, Cu, Ni and W really gave oxides, but it gave the metal in 7. It was off by a mean 122 K (23% of the absolute temperature; +89 K with its sign) in 11 lowest reported temperatures of growth, most of all on the nitrides, against 79 K for guessing their median. In 11 temperatures of decomposition, many only bounds and none on Cu or Ni, it was off by 264 K (51%; +264 K), or 135 K (26%; +84 K) with graphite, against 66 K. Those figures count as 650 °C the 2 that didn't grow below that, and the 7 that didn't decompose (1 with graphite)."], "members": [{"member": "(CH3)2NNH2", "note": "None up to 923 K in RPBE. With shared crowding, 748 K. For this halide the functionals may err downhill. rev-vdW-DF2's enthalpy of 1/4 [CuCl]4(g) → Cu(s) + 1/2 Cl2(g) at 25 °C is 0.72 eV, 28% under ωB97M-V's 1.00 (which uses the metal's measured sublimation), and optB88-vdW's is near it. So their growth, above all by the precursor alone, may be false or begin too cold. In rev-vdW-DF2 CuCl's dose is over 10,000 times its vapour pressure at 50 °C, so it would probably just condense there. The model doesn't let it, so any growth there may be false.", "rev-vdW-DF2": 723.0, "r²SCAN+rVV10": 623.0, "optB88-vdW": 623.0}, {"member": "(CH3)3CNH2", "note": "None up to 923 K in RPBE. For this halide the functionals may err downhill. rev-vdW-DF2's enthalpy of 1/4 [CuCl]4(g) → Cu(s) + 1/2 Cl2(g) at 25 °C is 0.72 eV, 28% under ωB97M-V's 1.00 (which uses the metal's measured sublimation), and optB88-vdW's is near it. So their growth, above all by the precursor alone, may be false or begin too cold. In rev-vdW-DF2 CuCl's dose is over 10,000 times its vapour pressure at 50 °C, so it would probably just condense there. The model doesn't let it, so any growth there may be false.", "rev-vdW-DF2": 773.0, "r²SCAN+rVV10": 798.0, "optB88-vdW": 798.0}, {"member": "Al(CH3)3", "note": "Perhaps lower in r²SCAN+rVV10 and optB88-vdW. At 175 °C rev-vdW-DF2 favours solid C after Al(CH3)3, by 0.83 eV an atom. The model keeps such atoms on top, for another dose to remove, so a real film may be less pure, or that solid. For this halide the functionals may err downhill. rev-vdW-DF2's enthalpy of 1/4 [CuCl]4(g) → Cu(s) + 1/2 Cl2(g) at 25 °C is 0.72 eV, 28% under ωB97M-V's 1.00 (which uses the metal's measured sublimation), and optB88-vdW's is near it. So their growth, above all by the precursor alone, may be false or begin too cold. In rev-vdW-DF2 CuCl's dose is over 10,000 times its vapour pressure at 50 °C, so it would probably just condense there. The model doesn't let it, so any growth there may be false. At 350 to 400 °C in rev-vdW-DF2; 300 to 325 °C in r²SCAN+rVV10; 350 to 400 °C in optB88-vdW growth counts as unlimited only because it's over 30 atoms a nm². It may be saturated, since one layer of Al can reduce about 70 of a monohalide.", "rev-vdW-DF2": 348.0, "r²SCAN+rVV10": 323.0, "optB88-vdW": 323.0, "RPBE": 548.0}, {"member": "AlH3(N(CH3)3)", "note": "None up to 923 K in rev-vdW-DF2, r²SCAN+rVV10, optB88-vdW and RPBE. With shared crowding, 723 K. The cycles already deposit from 348 K in r²SCAN+rVV10 (solid Cu9Al4), and only the favouring of that solid keeps this from counting. How much of it would form wasn't calculated. For this halide the functionals may err downhill. rev-vdW-DF2's enthalpy of 1/4 [CuCl]4(g) → Cu(s) + 1/2 Cl2(g) at 25 °C is 0.72 eV, 28% under ωB97M-V's 1.00 (which uses the metal's measured sublimation), and optB88-vdW's is near it. So their growth, above all by the precursor alone, may be false or begin too cold. AlCl or AlCl3 leaves as fast as its vapour pressure in the model allows at 50 °C in rev-vdW-DF2; 50 to 100 °C in r²SCAN+rVV10; 175 °C in optB88-vdW. That rate is an upper bound, and the pressure can be several powers of ten off, so any etching, onset or end of growth there is unsure. In rev-vdW-DF2 CuCl's dose is over 10,000 times its vapour pressure at 50 °C, so it would probably just condense there. The model doesn't let it, so any growth there may be false. At 50 °C in r²SCAN+rVV10; 100 °C in optB88-vdW the cycles don't settle, but swing, and their mean is given. Such swings need the model's uniform layer, and may not be real."}, {"member": "B2H6", "note": "Perhaps lower in rev-vdW-DF2, r²SCAN+rVV10, optB88-vdW and RPBE. At 100 °C rev-vdW-DF2 favours solid B after B2H6, by 0.48 eV an atom. The model keeps such atoms on top, for another dose to remove, so a real film may be less pure, or that solid. For this halide the functionals may err downhill. rev-vdW-DF2's enthalpy of 1/4 [CuCl]4(g) → Cu(s) + 1/2 Cl2(g) at 25 °C is 0.72 eV, 28% under ωB97M-V's 1.00 (which uses the metal's measured sublimation), and optB88-vdW's is near it. So their growth, above all by the precursor alone, may be false or begin too cold. In rev-vdW-DF2 CuCl's dose is over 10,000 times its vapour pressure at 50 °C, so it would probably just condense there. The model doesn't let it, so any growth there may be false. At 300 to 350 °C in rev-vdW-DF2; 350 °C in r²SCAN+rVV10; 300 to 325 °C in optB88-vdW the cycles don't settle, but swing, and their mean is given. Such swings need the model's uniform layer, and may not be real.", "rev-vdW-DF2": 323.0, "r²SCAN+rVV10": 323.0, "optB88-vdW": 323.0, "RPBE": 323.0}, {"member": "CH3CH(CH3)OH", "note": "None up to 923 K in RPBE. For this halide the functionals may err downhill. rev-vdW-DF2's enthalpy of 1/4 [CuCl]4(g) → Cu(s) + 1/2 Cl2(g) at 25 °C is 0.72 eV, 28% under ωB97M-V's 1.00 (which uses the metal's measured sublimation), and optB88-vdW's is near it. So their growth, above all by the precursor alone, may be false or begin too cold. In rev-vdW-DF2 CuCl's dose is over 10,000 times its vapour pressure at 50 °C, so it would probably just condense there. The model doesn't let it, so any growth there may be false. Growth counts as self-limited at 550 °C in rev-vdW-DF2; 525 to 600 °C in optB88-vdW, though it's unlimited at a lower temperature. Only thresholds tell the two apart, so it may still rise in step with the dose.", "rev-vdW-DF2": 773.0, "r²SCAN+rVV10": 798.0, "optB88-vdW": 773.0}, {"member": "CH3CH2I and then H2", "note": "With shared crowding, 473 K. For this halide the functionals may err downhill. rev-vdW-DF2's enthalpy of 1/4 [CuCl]4(g) → Cu(s) + 1/2 Cl2(g) at 25 °C is 0.72 eV, 28% under ωB97M-V's 1.00 (which uses the metal's measured sublimation), and optB88-vdW's is near it. So their growth, above all by the precursor alone, may be false or begin too cold. In rev-vdW-DF2 CuCl's dose is over 10,000 times its vapour pressure at 50 °C, so it would probably just condense there. The model doesn't let it, so any growth there may be false. Up to 400 °C the film is etched as CuI in only some functionals (375 to 400 °C in RPBE), so that may be their error. At 375 °C that gas's vapour pressure is about 1e-5 Pa in rev-vdW-DF2, 1e-8 Pa in r²SCAN+rVV10, 1e-5 Pa in optB88-vdW and 1e2 Pa in RPBE.", "rev-vdW-DF2": 423.0, "r²SCAN+rVV10": 448.0, "optB88-vdW": 423.0, "RPBE": 498.0}, {"member": "CH3CH2OH", "note": "None up to 923 K in RPBE. For this halide the functionals may err downhill. rev-vdW-DF2's enthalpy of 1/4 [CuCl]4(g) → Cu(s) + 1/2 Cl2(g) at 25 °C is 0.72 eV, 28% under ωB97M-V's 1.00 (which uses the metal's measured sublimation), and optB88-vdW's is near it. So their growth, above all by the precursor alone, may be false or begin too cold. In rev-vdW-DF2 CuCl's dose is over 10,000 times its vapour pressure at 50 °C, so it would probably just condense there. The model doesn't let it, so any growth there may be false. Growth counts as self-limited at 550 °C in rev-vdW-DF2; 500 to 600 °C in optB88-vdW, though it's unlimited at a lower temperature. Only thresholds tell the two apart, so it may still rise in step with the dose.", "rev-vdW-DF2": 748.0, "r²SCAN+rVV10": 798.0, "optB88-vdW": 748.0}, {"member": "H2", "note": "With shared crowding, 473 K. For this halide the functionals may err downhill. rev-vdW-DF2's enthalpy of 1/4 [CuCl]4(g) → Cu(s) + 1/2 Cl2(g) at 25 °C is 0.72 eV, 28% under ωB97M-V's 1.00 (which uses the metal's measured sublimation), and optB88-vdW's is near it. So their growth, above all by the precursor alone, may be false or begin too cold. In rev-vdW-DF2 CuCl's dose is over 10,000 times its vapour pressure at 50 °C, so it would probably just condense there. The model doesn't let it, so any growth there may be false.", "rev-vdW-DF2": 423.0, "r²SCAN+rVV10": 448.0, "optB88-vdW": 423.0, "RPBE": 498.0}, {"member": "H2O", "note": "None up to 923 K in RPBE. The cycles already deposit from 648 K in rev-vdW-DF2 (solid Cu2O), 698 K in r²SCAN+rVV10 (solid CuO) and 673 K in optB88-vdW (solid Cu2O), and only the favouring of that solid keeps this from counting. How much of it would form wasn't calculated. For this halide the functionals may err downhill. rev-vdW-DF2's enthalpy of 1/4 [CuCl]4(g) → Cu(s) + 1/2 Cl2(g) at 25 °C is 0.72 eV, 28% under ωB97M-V's 1.00 (which uses the metal's measured sublimation), and optB88-vdW's is near it. So their growth, above all by the precursor alone, may be false or begin too cold. In rev-vdW-DF2 CuCl's dose is over 10,000 times its vapour pressure at 50 °C, so it would probably just condense there. The model doesn't let it, so any growth there may be false. Near or below the simulated amounts of O*, DFT's layers rebuild the face or react, so their saturation is unsure, and a real face may go on reacting.", "rev-vdW-DF2": 748.0, "r²SCAN+rVV10": 798.0, "optB88-vdW": 773.0}, {"member": "HCHO", "note": "None up to 923 K in RPBE. With shared crowding, 748 K. For this halide the functionals may err downhill. rev-vdW-DF2's enthalpy of 1/4 [CuCl]4(g) → Cu(s) + 1/2 Cl2(g) at 25 °C is 0.72 eV, 28% under ωB97M-V's 1.00 (which uses the metal's measured sublimation), and optB88-vdW's is near it. So their growth, above all by the precursor alone, may be false or begin too cold. In rev-vdW-DF2 CuCl's dose is over 10,000 times its vapour pressure at 50 °C, so it would probably just condense there. The model doesn't let it, so any growth there may be false. Growth counts as self-limited at 475 to 575 °C in rev-vdW-DF2, though it's unlimited at a lower temperature. Only thresholds tell the two apart, so it may still rise in step with the dose.", "rev-vdW-DF2": 723.0, "r²SCAN+rVV10": 648.0, "optB88-vdW": 748.0}, {"member": "HCOOH", "note": "None up to 923 K in RPBE. With shared crowding, 523 K. For this halide the functionals may err downhill. rev-vdW-DF2's enthalpy of 1/4 [CuCl]4(g) → Cu(s) + 1/2 Cl2(g) at 25 °C is 0.72 eV, 28% under ωB97M-V's 1.00 (which uses the metal's measured sublimation), and optB88-vdW's is near it. So their growth, above all by the precursor alone, may be false or begin too cold. In rev-vdW-DF2 CuCl's dose is over 10,000 times its vapour pressure at 50 °C, so it would probably just condense there. The model doesn't let it, so any growth there may be false.", "rev-vdW-DF2": 448.0, "r²SCAN+rVV10": 498.0, "optB88-vdW": 423.0}, {"member": "HI and then H2", "note": "Perhaps lower in rev-vdW-DF2. With shared crowding, 598 K. The cycles already deposit from 323 K in r²SCAN+rVV10 (solid CuI) and 323 K in optB88-vdW (solid CuI), and only the favouring of that solid keeps this from counting. How much of it would form wasn't calculated. For this halide the functionals may err downhill. rev-vdW-DF2's enthalpy of 1/4 [CuCl]4(g) → Cu(s) + 1/2 Cl2(g) at 25 °C is 0.72 eV, 28% under ωB97M-V's 1.00 (which uses the metal's measured sublimation), and optB88-vdW's is near it. So their growth, above all by the precursor alone, may be false or begin too cold. In rev-vdW-DF2 CuCl's dose is over 10,000 times its vapour pressure at 50 °C, so it would probably just condense there. The model doesn't let it, so any growth there may be false. Up to 400 °C the film is etched as CuI in only some functionals (325 to 400 °C in RPBE), so that may be their error. At 325 °C that gas's vapour pressure is about 1e-6 Pa in rev-vdW-DF2, 1e-10 Pa in r²SCAN+rVV10, 1e-7 Pa in optB88-vdW and 1e1 Pa in RPBE.", "rev-vdW-DF2": 323.0, "r²SCAN+rVV10": 373.0, "optB88-vdW": 373.0, "RPBE": 423.0}, {"member": "N2H4", "note": "None up to 923 K in RPBE. With shared crowding, 573 K. The cycles already deposit from 498 K in optB88-vdW (solid Cu3N), and only the favouring of that solid keeps this from counting. How much of it would form wasn't calculated. At 325 °C rev-vdW-DF2 favours solid Cu3N (which is unstable to its elements at 300 °C, and so stands for an impure film) after N2H4, by 0.04 eV an atom. The model keeps such atoms on top, for another dose to remove, so a real film may be less pure, or that solid. For this halide the functionals may err downhill. rev-vdW-DF2's enthalpy of 1/4 [CuCl]4(g) → Cu(s) + 1/2 Cl2(g) at 25 °C is 0.72 eV, 28% under ωB97M-V's 1.00 (which uses the metal's measured sublimation), and optB88-vdW's is near it. So their growth, above all by the precursor alone, may be false or begin too cold. In rev-vdW-DF2 CuCl's dose is over 10,000 times its vapour pressure at 50 °C, so it would probably just condense there. The model doesn't let it, so any growth there may be false. Near or below the simulated amounts of NH* and N*, DFT's layers rebuild the face or react, so their saturation is unsure, and a real face may go on reacting.", "rev-vdW-DF2": 523.0, "r²SCAN+rVV10": 598.0, "optB88-vdW": 598.0}, {"member": "NH3", "note": "None up to 923 K in RPBE. With shared crowding, 748 K. For this halide the functionals may err downhill. rev-vdW-DF2's enthalpy of 1/4 [CuCl]4(g) → Cu(s) + 1/2 Cl2(g) at 25 °C is 0.72 eV, 28% under ωB97M-V's 1.00 (which uses the metal's measured sublimation), and optB88-vdW's is near it. So their growth, above all by the precursor alone, may be false or begin too cold. In rev-vdW-DF2 CuCl's dose is over 10,000 times its vapour pressure at 50 °C, so it would probably just condense there. The model doesn't let it, so any growth there may be false.", "rev-vdW-DF2": 548.0, "r²SCAN+rVV10": 573.0, "optB88-vdW": 548.0}, {"member": "NH3 and then H2", "note": "With shared crowding, 473 K. For this halide the functionals may err downhill. rev-vdW-DF2's enthalpy of 1/4 [CuCl]4(g) → Cu(s) + 1/2 Cl2(g) at 25 °C is 0.72 eV, 28% under ωB97M-V's 1.00 (which uses the metal's measured sublimation), and optB88-vdW's is near it. So their growth, above all by the precursor alone, may be false or begin too cold. In rev-vdW-DF2 CuCl's dose is over 10,000 times its vapour pressure at 50 °C, so it would probably just condense there. The model doesn't let it, so any growth there may be false.", "rev-vdW-DF2": 423.0, "r²SCAN+rVV10": 448.0, "optB88-vdW": 423.0, "RPBE": 498.0}, {"member": "O2", "note": "None up to 923 K in RPBE. The cycles already deposit from 748 K in rev-vdW-DF2 (solid Cu2O), 798 K in r²SCAN+rVV10 (solid CuO) and 748 K in optB88-vdW (solid Cu2O), and only the favouring of that solid keeps this from counting. How much of it would form wasn't calculated. With O2 or O3 alone, all 12 checked published processes of Co, Cu, Ni and W gave oxides, which can't grow in these cycles, so the growth of metallic Cu is probably false. For this halide the functionals may err downhill. rev-vdW-DF2's enthalpy of 1/4 [CuCl]4(g) → Cu(s) + 1/2 Cl2(g) at 25 °C is 0.72 eV, 28% under ωB97M-V's 1.00 (which uses the metal's measured sublimation), and optB88-vdW's is near it. So their growth, above all by the precursor alone, may be false or begin too cold. In rev-vdW-DF2 CuCl's dose is over 10,000 times its vapour pressure at 50 °C, so it would probably just condense there. The model doesn't let it, so any growth there may be false. Near or below the simulated amounts of O*, DFT's layers rebuild the face or react, so their saturation is unsure, and a real face may go on reacting.", "rev-vdW-DF2": 798.0, "r²SCAN+rVV10": 873.0, "optB88-vdW": 823.0}, {"member": "O2 and then H2", "note": "None up to 923 K in RPBE. With shared crowding, 648 K. At 275 °C rev-vdW-DF2 favours solid CuO after O2, by 0.27 eV an atom. The model keeps such atoms on top, for another dose to remove, so a real film may be less pure, or that solid. For this halide the functionals may err downhill. rev-vdW-DF2's enthalpy of 1/4 [CuCl]4(g) → Cu(s) + 1/2 Cl2(g) at 25 °C is 0.72 eV, 28% under ωB97M-V's 1.00 (which uses the metal's measured sublimation), and optB88-vdW's is near it. So their growth, above all by the precursor alone, may be false or begin too cold. In rev-vdW-DF2 CuCl's dose is over 10,000 times its vapour pressure at 50 °C, so it would probably just condense there. The model doesn't let it, so any growth there may be false. Near or below the simulated amounts of O*, DFT's layers rebuild the face or react, so their saturation is unsure, and a real face may go on reacting.", "rev-vdW-DF2": 398.0, "r²SCAN+rVV10": 423.0, "optB88-vdW": 473.0}, {"member": "O2 and then NH3", "note": "None up to 923 K in RPBE. The cycles already deposit from 548 K in RPBE (solid Cu3N), and only the favouring of that solid keeps this from counting. How much of it would form wasn't calculated. At 350 °C rev-vdW-DF2 favours solid CuO after O2, by 0.27 eV an atom. The model keeps such atoms on top, for another dose to remove, so a real film may be less pure, or that solid. For this halide the functionals may err downhill. rev-vdW-DF2's enthalpy of 1/4 [CuCl]4(g) → Cu(s) + 1/2 Cl2(g) at 25 °C is 0.72 eV, 28% under ωB97M-V's 1.00 (which uses the metal's measured sublimation), and optB88-vdW's is near it. So their growth, above all by the precursor alone, may be false or begin too cold. In rev-vdW-DF2 CuCl's dose is over 10,000 times its vapour pressure at 50 °C, so it would probably just condense there. The model doesn't let it, so any growth there may be false. Near or below the simulated amounts of NH* and N*, DFT's layers rebuild the face or react, so their saturation is unsure, and a real face may go on reacting.", "rev-vdW-DF2": 548.0, "r²SCAN+rVV10": 573.0, "optB88-vdW": 523.0}, {"member": "Si2H6", "note": "With shared crowding, 648 K. The cycles already deposit from 323 K in rev-vdW-DF2 (solid Cu15Si4), 423 K in r²SCAN+rVV10 (solid Cu15Si4), 323 K in optB88-vdW (solid Si) and 323 K in RPBE (solid Cu15Si4), and only the favouring of that solid keeps this from counting. How much of it would form wasn't calculated. For this halide the functionals may err downhill. rev-vdW-DF2's enthalpy of 1/4 [CuCl]4(g) → Cu(s) + 1/2 Cl2(g) at 25 °C is 0.72 eV, 28% under ωB97M-V's 1.00 (which uses the metal's measured sublimation), and optB88-vdW's is near it. So their growth, above all by the precursor alone, may be false or begin too cold. In rev-vdW-DF2 CuCl's dose is over 10,000 times its vapour pressure at 50 °C, so it would probably just condense there. The model doesn't let it, so any growth there may be false. At 175 to 400 °C in rev-vdW-DF2; 325 to 400 °C in r²SCAN+rVV10; 100 to 400 °C in optB88-vdW; 150 to 325 °C in RPBE growth counts as unlimited only because it's over 30 atoms a nm². It may be saturated, since one layer of Si or B can reduce about 70. Growth counts as self-limited at 350 to 650 °C in RPBE, though it's unlimited at a lower temperature. Only thresholds tell the two apart, so it may still rise in step with the dose.", "rev-vdW-DF2": 448.0, "r²SCAN+rVV10": 623.0, "optB88-vdW": 398.0, "RPBE": 448.0}, {"member": "SiH(CH3)3", "note": "Perhaps lower in rev-vdW-DF2 and optB88-vdW. With shared crowding, 648 K. At 225 °C rev-vdW-DF2 favours solid C after SiH(CH3)3, by 1.18 eV an atom. The model keeps such atoms on top, for another dose to remove, so a real film may be less pure, or that solid. For this halide the functionals may err downhill. rev-vdW-DF2's enthalpy of 1/4 [CuCl]4(g) → Cu(s) + 1/2 Cl2(g) at 25 °C is 0.72 eV, 28% under ωB97M-V's 1.00 (which uses the metal's measured sublimation), and optB88-vdW's is near it. So their growth, above all by the precursor alone, may be false or begin too cold. In rev-vdW-DF2 CuCl's dose is over 10,000 times its vapour pressure at 50 °C, so it would probably just condense there. The model doesn't let it, so any growth there may be false. At 400 °C in rev-vdW-DF2; 350 to 400 °C in r²SCAN+rVV10; 400 °C in optB88-vdW growth counts as unlimited only because it's over 30 atoms a nm². It may be saturated, since one layer of Si or B can reduce about 70.", "rev-vdW-DF2": 323.0, "r²SCAN+rVV10": 398.0, "optB88-vdW": 323.0, "RPBE": 773.0}, {"member": "SiH4", "note": "With shared crowding, 648 K. The cycles already deposit from 323 K in rev-vdW-DF2 (solid Cu15Si4), 398 K in r²SCAN+rVV10 (solid Si) and 323 K in optB88-vdW (solid Si), and only the favouring of that solid keeps this from counting. How much of it would form wasn't calculated. For this halide the functionals may err downhill. rev-vdW-DF2's enthalpy of 1/4 [CuCl]4(g) → Cu(s) + 1/2 Cl2(g) at 25 °C is 0.72 eV, 28% under ωB97M-V's 1.00 (which uses the metal's measured sublimation), and optB88-vdW's is near it. So their growth, above all by the precursor alone, may be false or begin too cold. In rev-vdW-DF2 CuCl's dose is over 10,000 times its vapour pressure at 50 °C, so it would probably just condense there. The model doesn't let it, so any growth there may be false. At 175 to 400 °C in rev-vdW-DF2; 325 to 400 °C in r²SCAN+rVV10; 100 to 400 °C in optB88-vdW; 300 to 325 °C in RPBE growth counts as unlimited only because it's over 30 atoms a nm². It may be saturated, since one layer of Si or B can reduce about 70. Growth counts as self-limited at 350 to 650 °C in RPBE, though it's unlimited at a lower temperature. Only thresholds tell the two apart, so it may still rise in step with the dose.", "rev-vdW-DF2": 448.0, "r²SCAN+rVV10": 623.0, "optB88-vdW": 398.0, "RPBE": 348.0}, {"member": "Zn(C2H5)2", "note": "Perhaps lower in rev-vdW-DF2, optB88-vdW and RPBE. The cycles already deposit from 323 K in r²SCAN+rVV10 (solid Cu5Zn8), and only the favouring of that solid keeps this from counting. How much of it would form wasn't calculated. At 275 °C rev-vdW-DF2 favours solid CuZn after Zn(C2H5)2, by 0.03 eV an atom. The model keeps such atoms on top, for another dose to remove, so a real film may be less pure, or that solid. For this halide the functionals may err downhill. rev-vdW-DF2's enthalpy of 1/4 [CuCl]4(g) → Cu(s) + 1/2 Cl2(g) at 25 °C is 0.72 eV, 28% under ωB97M-V's 1.00 (which uses the metal's measured sublimation), and optB88-vdW's is near it. So their growth, above all by the precursor alone, may be false or begin too cold. Zn or ZnCl2 leaves as fast as its vapour pressure in the model allows at 75 to 125 °C in rev-vdW-DF2; 150 to 650 °C in r²SCAN+rVV10; 100 to 150 °C in optB88-vdW. That rate is an upper bound, and the pressure can be several powers of ten off, so any etching, onset or end of growth there is unsure. In rev-vdW-DF2 CuCl's dose is over 10,000 times its vapour pressure at 50 °C, so it would probably just condense there. The model doesn't let it, so any growth there may be false. At 125 to 175 °C in rev-vdW-DF2 growth counts as unlimited only because it's over 30 atoms a nm². It may be saturated, since one layer of Zn can reduce about 45 of a monohalide. Only thresholds tell the two apart, so it may still rise in step with the dose.", "rev-vdW-DF2": 323.0, "r²SCAN+rVV10": 923.0, "optB88-vdW": 323.0, "RPBE": 323.0}, {"member": "chd", "note": "None up to 923 K in RPBE. For this halide the functionals may err downhill. rev-vdW-DF2's enthalpy of 1/4 [CuCl]4(g) → Cu(s) + 1/2 Cl2(g) at 25 °C is 0.72 eV, 28% under ωB97M-V's 1.00 (which uses the metal's measured sublimation), and optB88-vdW's is near it. So their growth, above all by the precursor alone, may be false or begin too cold. In rev-vdW-DF2 CuCl's dose is over 10,000 times its vapour pressure at 50 °C, so it would probably just condense there. The model doesn't let it, so any growth there may be false. Growth counts as self-limited at 500 to 575 °C in rev-vdW-DF2; 575 to 600 °C in r²SCAN+rVV10, though it's unlimited at a lower temperature. Only thresholds tell the two apart, so it may still rise in step with the dose.", "rev-vdW-DF2": 748.0, "r²SCAN+rVV10": 798.0, "optB88-vdW": 773.0}], "agreement": {"margin": 25.0, "all methods but RPBE": {"on_each_member's_sign": {"agree": 23, "disagree": 0}, "on_each_pair's_order": {"agree": 167, "disagree": 26, "too_close_to_tell": 60}}, "all methods": {"on_each_member's_sign": {"agree": 23, "disagree": 0}, "on_each_pair's_order": {"agree": 156, "disagree": 47, "too_close_to_tell": 50}}, "r²SCAN+rVV10 against rev-vdW-DF2": {"on_each_member's_sign": {"agree": 23, "disagree": 0}, "on_each_pair's_order": {"agree": 173, "disagree": 22, "too_close_to_tell": 58}, "mean_difference": 62.0, "mean_absolute_difference_as_percent_of_the_mean_size": 14.8, "mean_absolute_difference_in_changes_between_members_as_percent_of_their_mean_size": 53.6}, "optB88-vdW against rev-vdW-DF2": {"on_each_member's_sign": {"agree": 23, "disagree": 0}, "on_each_pair's_order": {"agree": 196, "disagree": 3, "too_close_to_tell": 54}, "mean_difference": 2.17, "mean_absolute_difference_as_percent_of_the_mean_size": 4.9, "mean_absolute_difference_in_changes_between_members_as_percent_of_their_mean_size": 21.0}, "RPBE against rev-vdW-DF2": {"on_each_member's_sign": {"agree": 10, "disagree": 0}, "on_each_pair's_order": {"agree": 11, "disagree": 11, "too_close_to_tell": 23}, "mean_difference": 87.5, "mean_absolute_difference_as_percent_of_the_mean_size": 28.3, "mean_absolute_difference_in_changes_between_members_as_percent_of_their_mean_size": 246.1}}}, {"quantity": "the width of the film's window of self-limited growth up to 400 °C, in K (25 for each temperature in it)", "methods_and_checks": ["Our own mean-field simulations of thermal ALD on one face of the film, every 25 °C from 50 to 650 °C, with rate constants from plane-wave DFT: rev-vdW-DF2's structures and vibrations, and each functional's single points. Doses are 10 Pa of the precursor for 2 s and 100 Pa of each co-reactant for 10 s. optB88-vdW is close kin to rev-vdW-DF2, and RPBE has no dispersion, which can give a molecule a false barrier to landing. The model has only the film's own surface and buries free carbon only where a quantity says so, so it can miss the decomposition that ends a real window. It assumes that by-products never return, so that an uphill cycle can run, that a dose of Si or B limits itself, and that just one layer of a compound film can react in a cycle, and mixes freely. It also assumes that H and a co-reactant's own species don't crowd the precursor's, though in DFT's layers they do. Many windows rest on that, so a note gives rev-vdW-DF2's value with shared crowding where it differs. Each cycle has its own list of steps, whose choice can change a carbon-bearing precursor's growth hundreds of times, and decide whether there is any. A full layer can jam, since a step's products need their whole size in it, which can give a false lack of growth. Growth counts as the film's where it's near its composition, the precursor doesn't go on depositing with its residues, and no one foreign solid stays favoured, with over one atom a nm² of its foreign elements on the face, through all the doses (in unlimited growth, the precursor's) of the last cycle, or of most of the last ones where they swing. One usually is after some dose, so a real film may be impure. Growth doesn't count as self-limited where a longer dose of the precursor, or of a co-reactant with Al or Zn, was found to raise the deposit steeply, to several layers. All four functionals put every checked deposition from a halide, a carbonyl or RuO4 too far uphill, by about half of its enthalpy's mean size, so a lack of growth, or etching, may be false even where they agree. This model missed our pass mark against published processes (70% of each outcome right, and temperatures within 50 K, better than guessing their median and 75% in order). So did an earlier version, whose cases guided its changes. It ran at its own doses, on flat faces, and is fitted to no case, but wasn't built blind to any. Growth counted, self-limited or not, at any temperature that the paper tried, unless one foreign solid stayed favoured. The figures are rev-vdW-DF2's. Its new cases are too few for a pass. Of 6 processes that grew the metal, it grew it in 3, but all of those are just old cases with one more dose. In 6 that grew an oxide or a nitride, it grew no metal, but nothing else either. For 7 precursors, its temperatures of decomposition were a mean 219 K from the published ones (42% of the absolute temperature; +162 K with its sign), or 120 K (23%; +40 K) if their carbon can become graphite, against 85 K for guessing their median. Many of the published ones are only upper bounds, and one is disputed. On the old cases, which are no test of the changes, it grew the metal in 19 of the 24 that did (RPBE in 4, and rev-vdW-DF2 in 2 if every adsorbate crowds every other), and wrongly in 3 of the 11 that didn't. It was off by 78 K (16%; +58 K) in 18 lowest reported temperatures of growth, against 47 K for guessing, and by 267 K (50%; +255 K) in 8 of decomposition, or 126 K (24%; +37 K) with graphite, against 86 K. Temperatures outside 50 to 650 °C count as those ends, and without graphite 9 of the 15 precursors didn't decompose below 650 °C. Most of the processes that grew the metal burn the ligands of Ru, Rh or Ir, and none confirms the model's growth from a chloride, or of a silicide or an aluminide. The model also missed our pass mark on published processes for Co, Cu, Ni, Pt, W and four nitrides, with no silicide or aluminide among them. They were listed beforehand, but the model was then changed after runs on closely related cycles, and a few weren't calculated. In rev-vdW-DF2 it grew the metal in 13 of 15 that did (7 if every adsorbate crowds every other, and 4 in RPBE), though two of those were only a Cu precursor's own decomposition. The count stayed at 13 until more of nitrogen's steps were added, which made it 14, but that came after these results had been seen, so the gain is no test. It grew the metal in just 2 of 12 more that had been set aside as poorer tests. It grew a conducting nitride in 2 of 10 that did, and only from 450 °C. Of 28 that gave an oxide, another nitride or nothing, it wrongly grew the conductor in 11 (4 with that crowding), and nothing in 14. With O₂ or O₃ as the only co-reactant, all 12 processes of Co, Cu, Ni and W really gave oxides, but it gave the metal in 7. It was off by a mean 122 K (23% of the absolute temperature; +89 K with its sign) in 11 lowest reported temperatures of growth, most of all on the nitrides, against 79 K for guessing their median. In 11 temperatures of decomposition, many only bounds and none on Cu or Ni, it was off by 264 K (51%; +264 K), or 135 K (26%; +84 K) with graphite, against 66 K. Those figures count as 650 °C the 2 that didn't grow below that, and the 7 that didn't decompose (1 with graphite)."], "members": [{"member": "(CH3)2NNH2", "note": "For this halide the functionals may err downhill. rev-vdW-DF2's enthalpy of 1/4 [CuCl]4(g) → Cu(s) + 1/2 Cl2(g) at 25 °C is 0.72 eV, 28% under ωB97M-V's 1.00 (which uses the metal's measured sublimation), and optB88-vdW's is near it. So their growth, above all by the precursor alone, may be false or begin too cold. In rev-vdW-DF2 CuCl's dose is over 10,000 times its vapour pressure at 50 °C, so it would probably just condense there. The model doesn't let it, so any growth there may be false.", "rev-vdW-DF2": 0.0, "RPBE": 0.0}, {"member": "(CH3)3CNH2", "note": "For this halide the functionals may err downhill. rev-vdW-DF2's enthalpy of 1/4 [CuCl]4(g) → Cu(s) + 1/2 Cl2(g) at 25 °C is 0.72 eV, 28% under ωB97M-V's 1.00 (which uses the metal's measured sublimation), and optB88-vdW's is near it. So their growth, above all by the precursor alone, may be false or begin too cold. In rev-vdW-DF2 CuCl's dose is over 10,000 times its vapour pressure at 50 °C, so it would probably just condense there. The model doesn't let it, so any growth there may be false.", "rev-vdW-DF2": 0.0, "r²SCAN+rVV10": 0.0, "optB88-vdW": 0.0, "RPBE": 0.0}, {"member": "Al(CH3)3", "note": "With shared crowding, 225 K. At 175 °C rev-vdW-DF2 favours solid C after Al(CH3)3, by 0.83 eV an atom. The model keeps such atoms on top, for another dose to remove, so a real film may be less pure, or that solid. For this halide the functionals may err downhill. rev-vdW-DF2's enthalpy of 1/4 [CuCl]4(g) → Cu(s) + 1/2 Cl2(g) at 25 °C is 0.72 eV, 28% under ωB97M-V's 1.00 (which uses the metal's measured sublimation), and optB88-vdW's is near it. So their growth, above all by the precursor alone, may be false or begin too cold. In rev-vdW-DF2 CuCl's dose is over 10,000 times its vapour pressure at 50 °C, so it would probably just condense there. The model doesn't let it, so any growth there may be false. At 350 to 400 °C in rev-vdW-DF2; 300 to 325 °C in r²SCAN+rVV10; 350 to 400 °C in optB88-vdW growth counts as unlimited only because it's over 30 atoms a nm². It may be saturated, since one layer of Al can reduce about 70 of a monohalide.", "r²SCAN+rVV10": 125.0, "optB88-vdW": 225.0}, {"member": "AlH3(N(CH3)3)", "note": "For this halide the functionals may err downhill. rev-vdW-DF2's enthalpy of 1/4 [CuCl]4(g) → Cu(s) + 1/2 Cl2(g) at 25 °C is 0.72 eV, 28% under ωB97M-V's 1.00 (which uses the metal's measured sublimation), and optB88-vdW's is near it. So their growth, above all by the precursor alone, may be false or begin too cold. AlCl or AlCl3 leaves as fast as its vapour pressure in the model allows at 50 °C in rev-vdW-DF2; 50 to 100 °C in r²SCAN+rVV10; 175 °C in optB88-vdW. That rate is an upper bound, and the pressure can be several powers of ten off, so any etching, onset or end of growth there is unsure. In rev-vdW-DF2 CuCl's dose is over 10,000 times its vapour pressure at 50 °C, so it would probably just condense there. The model doesn't let it, so any growth there may be false. At 50 °C in r²SCAN+rVV10; 100 °C in optB88-vdW the cycles don't settle, but swing, and their mean is given. Such swings need the model's uniform layer, and may not be real.", "rev-vdW-DF2": 0.0, "r²SCAN+rVV10": 0.0, "optB88-vdW": 0.0, "RPBE": 0.0}, {"member": "B2H6", "note": "At 100 °C rev-vdW-DF2 favours solid B after B2H6, by 0.48 eV an atom. The model keeps such atoms on top, for another dose to remove, so a real film may be less pure, or that solid. For this halide the functionals may err downhill. rev-vdW-DF2's enthalpy of 1/4 [CuCl]4(g) → Cu(s) + 1/2 Cl2(g) at 25 °C is 0.72 eV, 28% under ωB97M-V's 1.00 (which uses the metal's measured sublimation), and optB88-vdW's is near it. So their growth, above all by the precursor alone, may be false or begin too cold. In rev-vdW-DF2 CuCl's dose is over 10,000 times its vapour pressure at 50 °C, so it would probably just condense there. The model doesn't let it, so any growth there may be false. At 300 to 350 °C in rev-vdW-DF2; 350 °C in r²SCAN+rVV10; 300 to 325 °C in optB88-vdW the cycles don't settle, but swing, and their mean is given. Such swings need the model's uniform layer, and may not be real.", "rev-vdW-DF2": 100.0, "optB88-vdW": 125.0, "RPBE": 175.0}, {"member": "CH3CH(CH3)OH", "note": "For this halide the functionals may err downhill. rev-vdW-DF2's enthalpy of 1/4 [CuCl]4(g) → Cu(s) + 1/2 Cl2(g) at 25 °C is 0.72 eV, 28% under ωB97M-V's 1.00 (which uses the metal's measured sublimation), and optB88-vdW's is near it. So their growth, above all by the precursor alone, may be false or begin too cold. In rev-vdW-DF2 CuCl's dose is over 10,000 times its vapour pressure at 50 °C, so it would probably just condense there. The model doesn't let it, so any growth there may be false. Growth counts as self-limited at 550 °C in rev-vdW-DF2; 525 to 600 °C in optB88-vdW, though it's unlimited at a lower temperature. Only thresholds tell the two apart, so it may still rise in step with the dose.", "rev-vdW-DF2": 0.0, "r²SCAN+rVV10": 0.0, "optB88-vdW": 0.0, "RPBE": 0.0}, {"member": "CH3CH2I and then H2", "note": "With shared crowding, 150 K. For this halide the functionals may err downhill. rev-vdW-DF2's enthalpy of 1/4 [CuCl]4(g) → Cu(s) + 1/2 Cl2(g) at 25 °C is 0.72 eV, 28% under ωB97M-V's 1.00 (which uses the metal's measured sublimation), and optB88-vdW's is near it. So their growth, above all by the precursor alone, may be false or begin too cold. In rev-vdW-DF2 CuCl's dose is over 10,000 times its vapour pressure at 50 °C, so it would probably just condense there. The model doesn't let it, so any growth there may be false. Up to 400 °C the film is etched as CuI in only some functionals (375 to 400 °C in RPBE), so that may be their error. At 375 °C that gas's vapour pressure is about 1e-5 Pa in rev-vdW-DF2, 1e-8 Pa in r²SCAN+rVV10, 1e-5 Pa in optB88-vdW and 1e2 Pa in RPBE.", "rev-vdW-DF2": 275.0, "r²SCAN+rVV10": 250.0, "optB88-vdW": 275.0, "RPBE": 150.0}, {"member": "CH3CH2OH", "note": "For this halide the functionals may err downhill. rev-vdW-DF2's enthalpy of 1/4 [CuCl]4(g) → Cu(s) + 1/2 Cl2(g) at 25 °C is 0.72 eV, 28% under ωB97M-V's 1.00 (which uses the metal's measured sublimation), and optB88-vdW's is near it. So their growth, above all by the precursor alone, may be false or begin too cold. In rev-vdW-DF2 CuCl's dose is over 10,000 times its vapour pressure at 50 °C, so it would probably just condense there. The model doesn't let it, so any growth there may be false. Growth counts as self-limited at 550 °C in rev-vdW-DF2; 500 to 600 °C in optB88-vdW, though it's unlimited at a lower temperature. Only thresholds tell the two apart, so it may still rise in step with the dose.", "rev-vdW-DF2": 0.0, "r²SCAN+rVV10": 0.0, "optB88-vdW": 0.0, "RPBE": 0.0}, {"member": "H2", "note": "With shared crowding, 225 K. For this halide the functionals may err downhill. rev-vdW-DF2's enthalpy of 1/4 [CuCl]4(g) → Cu(s) + 1/2 Cl2(g) at 25 °C is 0.72 eV, 28% under ωB97M-V's 1.00 (which uses the metal's measured sublimation), and optB88-vdW's is near it. So their growth, above all by the precursor alone, may be false or begin too cold. In rev-vdW-DF2 CuCl's dose is over 10,000 times its vapour pressure at 50 °C, so it would probably just condense there. The model doesn't let it, so any growth there may be false.", "rev-vdW-DF2": 275.0, "r²SCAN+rVV10": 250.0, "optB88-vdW": 275.0, "RPBE": 175.0}, {"member": "H2O", "note": "For this halide the functionals may err downhill. rev-vdW-DF2's enthalpy of 1/4 [CuCl]4(g) → Cu(s) + 1/2 Cl2(g) at 25 °C is 0.72 eV, 28% under ωB97M-V's 1.00 (which uses the metal's measured sublimation), and optB88-vdW's is near it. So their growth, above all by the precursor alone, may be false or begin too cold. In rev-vdW-DF2 CuCl's dose is over 10,000 times its vapour pressure at 50 °C, so it would probably just condense there. The model doesn't let it, so any growth there may be false. Near or below the simulated amounts of O*, DFT's layers rebuild the face or react, so their saturation is unsure, and a real face may go on reacting.", "rev-vdW-DF2": 0.0, "r²SCAN+rVV10": 0.0, "optB88-vdW": 0.0, "RPBE": 0.0}, {"member": "HCHO", "note": "For this halide the functionals may err downhill. rev-vdW-DF2's enthalpy of 1/4 [CuCl]4(g) → Cu(s) + 1/2 Cl2(g) at 25 °C is 0.72 eV, 28% under ωB97M-V's 1.00 (which uses the metal's measured sublimation), and optB88-vdW's is near it. So their growth, above all by the precursor alone, may be false or begin too cold. In rev-vdW-DF2 CuCl's dose is over 10,000 times its vapour pressure at 50 °C, so it would probably just condense there. The model doesn't let it, so any growth there may be false. Growth counts as self-limited at 475 to 575 °C in rev-vdW-DF2, though it's unlimited at a lower temperature. Only thresholds tell the two apart, so it may still rise in step with the dose.", "rev-vdW-DF2": 0.0, "r²SCAN+rVV10": 50.0, "optB88-vdW": 0.0, "RPBE": 0.0}, {"member": "HCOOH", "note": "With shared crowding, 175 K. For this halide the functionals may err downhill. rev-vdW-DF2's enthalpy of 1/4 [CuCl]4(g) → Cu(s) + 1/2 Cl2(g) at 25 °C is 0.72 eV, 28% under ωB97M-V's 1.00 (which uses the metal's measured sublimation), and optB88-vdW's is near it. So their growth, above all by the precursor alone, may be false or begin too cold. In rev-vdW-DF2 CuCl's dose is over 10,000 times its vapour pressure at 50 °C, so it would probably just condense there. The model doesn't let it, so any growth there may be false.", "rev-vdW-DF2": 250.0, "optB88-vdW": 275.0, "RPBE": 0.0}, {"member": "HI and then H2", "note": "With shared crowding, 100 K. For this halide the functionals may err downhill. rev-vdW-DF2's enthalpy of 1/4 [CuCl]4(g) → Cu(s) + 1/2 Cl2(g) at 25 °C is 0.72 eV, 28% under ωB97M-V's 1.00 (which uses the metal's measured sublimation), and optB88-vdW's is near it. So their growth, above all by the precursor alone, may be false or begin too cold. In rev-vdW-DF2 CuCl's dose is over 10,000 times its vapour pressure at 50 °C, so it would probably just condense there. The model doesn't let it, so any growth there may be false. Up to 400 °C the film is etched as CuI in only some functionals (325 to 400 °C in RPBE), so that may be their error. At 325 °C that gas's vapour pressure is about 1e-6 Pa in rev-vdW-DF2, 1e-10 Pa in r²SCAN+rVV10, 1e-7 Pa in optB88-vdW and 1e1 Pa in RPBE.", "rev-vdW-DF2": 375.0, "r²SCAN+rVV10": 325.0, "optB88-vdW": 325.0, "RPBE": 150.0}, {"member": "N2H4", "note": "With shared crowding, 125 K. At 325 °C rev-vdW-DF2 favours solid Cu3N (which is unstable to its elements at 300 °C, and so stands for an impure film) after N2H4, by 0.04 eV an atom. The model keeps such atoms on top, for another dose to remove, so a real film may be less pure, or that solid. For this halide the functionals may err downhill. rev-vdW-DF2's enthalpy of 1/4 [CuCl]4(g) → Cu(s) + 1/2 Cl2(g) at 25 °C is 0.72 eV, 28% under ωB97M-V's 1.00 (which uses the metal's measured sublimation), and optB88-vdW's is near it. So their growth, above all by the precursor alone, may be false or begin too cold. In rev-vdW-DF2 CuCl's dose is over 10,000 times its vapour pressure at 50 °C, so it would probably just condense there. The model doesn't let it, so any growth there may be false. Near or below the simulated amounts of NH* and N*, DFT's layers rebuild the face or react, so their saturation is unsure, and a real face may go on reacting.", "rev-vdW-DF2": 175.0, "r²SCAN+rVV10": 100.0, "optB88-vdW": 100.0, "RPBE": 0.0}, {"member": "NH3", "note": "With shared crowding, 0 K. For this halide the functionals may err downhill. rev-vdW-DF2's enthalpy of 1/4 [CuCl]4(g) → Cu(s) + 1/2 Cl2(g) at 25 °C is 0.72 eV, 28% under ωB97M-V's 1.00 (which uses the metal's measured sublimation), and optB88-vdW's is near it. So their growth, above all by the precursor alone, may be false or begin too cold. In rev-vdW-DF2 CuCl's dose is over 10,000 times its vapour pressure at 50 °C, so it would probably just condense there. The model doesn't let it, so any growth there may be false.", "rev-vdW-DF2": 150.0, "r²SCAN+rVV10": 125.0, "optB88-vdW": 150.0, "RPBE": 0.0}, {"member": "NH3 and then H2", "note": "With shared crowding, 225 K. For this halide the functionals may err downhill. rev-vdW-DF2's enthalpy of 1/4 [CuCl]4(g) → Cu(s) + 1/2 Cl2(g) at 25 °C is 0.72 eV, 28% under ωB97M-V's 1.00 (which uses the metal's measured sublimation), and optB88-vdW's is near it. So their growth, above all by the precursor alone, may be false or begin too cold. In rev-vdW-DF2 CuCl's dose is over 10,000 times its vapour pressure at 50 °C, so it would probably just condense there. The model doesn't let it, so any growth there may be false.", "rev-vdW-DF2": 275.0, "r²SCAN+rVV10": 250.0, "optB88-vdW": 275.0, "RPBE": 150.0}, {"member": "O2", "note": "With O2 or O3 alone, all 12 checked published processes of Co, Cu, Ni and W gave oxides, which can't grow in these cycles, so the growth of metallic Cu is probably false. For this halide the functionals may err downhill. rev-vdW-DF2's enthalpy of 1/4 [CuCl]4(g) → Cu(s) + 1/2 Cl2(g) at 25 °C is 0.72 eV, 28% under ωB97M-V's 1.00 (which uses the metal's measured sublimation), and optB88-vdW's is near it. So their growth, above all by the precursor alone, may be false or begin too cold. In rev-vdW-DF2 CuCl's dose is over 10,000 times its vapour pressure at 50 °C, so it would probably just condense there. The model doesn't let it, so any growth there may be false. Near or below the simulated amounts of O*, DFT's layers rebuild the face or react, so their saturation is unsure, and a real face may go on reacting.", "rev-vdW-DF2": 0.0, "r²SCAN+rVV10": 0.0, "optB88-vdW": 0.0, "RPBE": 0.0}, {"member": "O2 and then H2", "note": "With shared crowding, 50 K. At 275 °C rev-vdW-DF2 favours solid CuO after O2, by 0.27 eV an atom. The model keeps such atoms on top, for another dose to remove, so a real film may be less pure, or that solid. For this halide the functionals may err downhill. rev-vdW-DF2's enthalpy of 1/4 [CuCl]4(g) → Cu(s) + 1/2 Cl2(g) at 25 °C is 0.72 eV, 28% under ωB97M-V's 1.00 (which uses the metal's measured sublimation), and optB88-vdW's is near it. So their growth, above all by the precursor alone, may be false or begin too cold. In rev-vdW-DF2 CuCl's dose is over 10,000 times its vapour pressure at 50 °C, so it would probably just condense there. The model doesn't let it, so any growth there may be false. Near or below the simulated amounts of O*, DFT's layers rebuild the face or react, so their saturation is unsure, and a real face may go on reacting.", "rev-vdW-DF2": 300.0, "r²SCAN+rVV10": 275.0, "optB88-vdW": 225.0, "RPBE": 0.0}, {"member": "O2 and then NH3", "note": "At 350 °C rev-vdW-DF2 favours solid CuO after O2, by 0.27 eV an atom. The model keeps such atoms on top, for another dose to remove, so a real film may be less pure, or that solid. For this halide the functionals may err downhill. rev-vdW-DF2's enthalpy of 1/4 [CuCl]4(g) → Cu(s) + 1/2 Cl2(g) at 25 °C is 0.72 eV, 28% under ωB97M-V's 1.00 (which uses the metal's measured sublimation), and optB88-vdW's is near it. So their growth, above all by the precursor alone, may be false or begin too cold. In rev-vdW-DF2 CuCl's dose is over 10,000 times its vapour pressure at 50 °C, so it would probably just condense there. The model doesn't let it, so any growth there may be false. Near or below the simulated amounts of NH* and N*, DFT's layers rebuild the face or react, so their saturation is unsure, and a real face may go on reacting.", "rev-vdW-DF2": 150.0, "r²SCAN+rVV10": 125.0, "optB88-vdW": 175.0, "RPBE": 0.0}, {"member": "Si2H6", "note": "For this halide the functionals may err downhill. rev-vdW-DF2's enthalpy of 1/4 [CuCl]4(g) → Cu(s) + 1/2 Cl2(g) at 25 °C is 0.72 eV, 28% under ωB97M-V's 1.00 (which uses the metal's measured sublimation), and optB88-vdW's is near it. So their growth, above all by the precursor alone, may be false or begin too cold. In rev-vdW-DF2 CuCl's dose is over 10,000 times its vapour pressure at 50 °C, so it would probably just condense there. The model doesn't let it, so any growth there may be false. At 175 to 400 °C in rev-vdW-DF2; 325 to 400 °C in r²SCAN+rVV10; 100 to 400 °C in optB88-vdW; 150 to 325 °C in RPBE growth counts as unlimited only because it's over 30 atoms a nm². It may be saturated, since one layer of Si or B can reduce about 70. Growth counts as self-limited at 350 to 650 °C in RPBE, though it's unlimited at a lower temperature. Only thresholds tell the two apart, so it may still rise in step with the dose.", "rev-vdW-DF2": 0.0, "r²SCAN+rVV10": 0.0, "optB88-vdW": 0.0}, {"member": "SiH(CH3)3", "note": "With shared crowding, 25 K. At 225 °C rev-vdW-DF2 favours solid C after SiH(CH3)3, by 1.18 eV an atom. The model keeps such atoms on top, for another dose to remove, so a real film may be less pure, or that solid. For this halide the functionals may err downhill. rev-vdW-DF2's enthalpy of 1/4 [CuCl]4(g) → Cu(s) + 1/2 Cl2(g) at 25 °C is 0.72 eV, 28% under ωB97M-V's 1.00 (which uses the metal's measured sublimation), and optB88-vdW's is near it. So their growth, above all by the precursor alone, may be false or begin too cold. In rev-vdW-DF2 CuCl's dose is over 10,000 times its vapour pressure at 50 °C, so it would probably just condense there. The model doesn't let it, so any growth there may be false. At 400 °C in rev-vdW-DF2; 350 to 400 °C in r²SCAN+rVV10; 400 °C in optB88-vdW growth counts as unlimited only because it's over 30 atoms a nm². It may be saturated, since one layer of Si or B can reduce about 70.", "rev-vdW-DF2": 350.0, "r²SCAN+rVV10": 175.0, "optB88-vdW": 350.0, "RPBE": 0.0}, {"member": "SiH4", "note": "For this halide the functionals may err downhill. rev-vdW-DF2's enthalpy of 1/4 [CuCl]4(g) → Cu(s) + 1/2 Cl2(g) at 25 °C is 0.72 eV, 28% under ωB97M-V's 1.00 (which uses the metal's measured sublimation), and optB88-vdW's is near it. So their growth, above all by the precursor alone, may be false or begin too cold. In rev-vdW-DF2 CuCl's dose is over 10,000 times its vapour pressure at 50 °C, so it would probably just condense there. The model doesn't let it, so any growth there may be false. At 175 to 400 °C in rev-vdW-DF2; 325 to 400 °C in r²SCAN+rVV10; 100 to 400 °C in optB88-vdW; 300 to 325 °C in RPBE growth counts as unlimited only because it's over 30 atoms a nm². It may be saturated, since one layer of Si or B can reduce about 70. Growth counts as self-limited at 350 to 650 °C in RPBE, though it's unlimited at a lower temperature. Only thresholds tell the two apart, so it may still rise in step with the dose.", "rev-vdW-DF2": 0.0, "r²SCAN+rVV10": 0.0, "optB88-vdW": 0.0, "RPBE": 300.0}, {"member": "Zn(C2H5)2", "note": "At 275 °C rev-vdW-DF2 favours solid CuZn after Zn(C2H5)2, by 0.03 eV an atom. The model keeps such atoms on top, for another dose to remove, so a real film may be less pure, or that solid. For this halide the functionals may err downhill. rev-vdW-DF2's enthalpy of 1/4 [CuCl]4(g) → Cu(s) + 1/2 Cl2(g) at 25 °C is 0.72 eV, 28% under ωB97M-V's 1.00 (which uses the metal's measured sublimation), and optB88-vdW's is near it. So their growth, above all by the precursor alone, may be false or begin too cold. Zn or ZnCl2 leaves as fast as its vapour pressure in the model allows at 75 to 125 °C in rev-vdW-DF2; 150 to 650 °C in r²SCAN+rVV10; 100 to 150 °C in optB88-vdW. That rate is an upper bound, and the pressure can be several powers of ten off, so any etching, onset or end of growth there is unsure. In rev-vdW-DF2 CuCl's dose is over 10,000 times its vapour pressure at 50 °C, so it would probably just condense there. The model doesn't let it, so any growth there may be false. At 125 to 175 °C in rev-vdW-DF2 growth counts as unlimited only because it's over 30 atoms a nm². It may be saturated, since one layer of Zn can reduce about 45 of a monohalide. Only thresholds tell the two apart, so it may still rise in step with the dose.", "rev-vdW-DF2": 300.0, "r²SCAN+rVV10": 0.0, "optB88-vdW": 375.0, "RPBE": 350.0}, {"member": "chd", "note": "For this halide the functionals may err downhill. rev-vdW-DF2's enthalpy of 1/4 [CuCl]4(g) → Cu(s) + 1/2 Cl2(g) at 25 °C is 0.72 eV, 28% under ωB97M-V's 1.00 (which uses the metal's measured sublimation), and optB88-vdW's is near it. So their growth, above all by the precursor alone, may be false or begin too cold. In rev-vdW-DF2 CuCl's dose is over 10,000 times its vapour pressure at 50 °C, so it would probably just condense there. The model doesn't let it, so any growth there may be false. Growth counts as self-limited at 500 to 575 °C in rev-vdW-DF2; 575 to 600 °C in r²SCAN+rVV10, though it's unlimited at a lower temperature. Only thresholds tell the two apart, so it may still rise in step with the dose.", "rev-vdW-DF2": 0.0, "r²SCAN+rVV10": 0.0, "optB88-vdW": 0.0, "RPBE": 0.0}]}]}